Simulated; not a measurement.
{"title": "Ordered monolayers of R–SH (R = octadecyl) on bare Ru(10-10)", "method": "Plane-wave PAW DFT in VASP 6.6.1, at 0 K with no vibrations. rev-vdW-DF2 relaxed the structures, and r²SCAN+rVV10, optB88-vdW and BEEF-vdW are single points on those. The three vdW-DFs use VASP's recommended PAW datasets at 500 eV, and r²SCAN+rVV10 harder ones at 600 eV. The single points have real-space projectors, a dipole correction and on a metal a finer mesh of k-points than the relaxations. Smearing is Gaussian, of 0.15 eV on a metal and otherwise 0.03, and energies are extrapolated to none. At each density, rigid molecules with extended chains were packed from random starts, the learned potential PET-MAD-S with D3 relaxed and varied the best of those, and DFT relaxed the lowest few. The free molecule is the lowest of up to four conformers, with its chain extended.", "known_errors": "This kind of calculation missed our marks against measured monolayers, each of which was compared at its measured density, or else at the one with the lowest energy per molecule. For 33 layers the change of work function was off by 0.5 to 0.6 eV (69 to 87%, by the functional), mostly too negative, which is about as poor as guessing one value. Only 8 of those were measured from a clean face, and there rev-vdW-DF2 was off by 0.4 eV (56%). The tilts of 22 were off by 23° (109%), mostly too large. The thicknesses of 13 were off by 18%, and the densities of 18 by 19%, both mostly too small. The energies are unchecked. A second, harder search of 55 random layers found a packing over 0.1 eV lower for 3 of them, by up to 0.3 eV (16%). It moved their changes of work function, which depend strongly on the packing, by about 0.14 eV (12%) on average, and by up to 1.6 eV. Finer k-points moved 16 layers' energies by at most 0.02 eV (0.3% on average). The layer is a perfect crystal with at most three molecules in its cell, on a flat face. So small a cell can space the heads unevenly, which overstates a layer's crowding. A real layer has disordered chains, domains and pinholes, and may rebuild the face, as thiolates do on Cu, Ag and Au by binding adatoms. The search started from the stated form of the head, with acidic protons free to move, so another form may be lower. No barrier to forming the layer, or to its falling apart, was calculated. The energies leave out the entropy that a gas loses on binding, and any solvent, so they don't by themselves say which density forms. ", "face": {"name": "bare Ru(10-10)", "made": "The slab was cut from the bulk crystal, with 8 atomic layers. The lowest 4 are held at the bulk's places. It keeps the lattice constants of r²SCAN+rVV10, and was relaxed again in each layer's own cell.", "caveat": "In r²SCAN+rVV10 this slab is slightly lower with weak magnetic moments, which are probably an artefact of the functional. The values here are with no spin."}, "molecule": {"formula": "C₁₈H₃₈S", "smiles": "SCCCCCCCCCCCCCCCCCC", "R": "octadecyl"}, "equation": "R–SH → RS* + ½ H₂", "notation": "* marks what is on the face, and a negative energy is downhill from the clean face and the gas. A tilt is from the face's normal, and the thickness runs from the clean face's highest atom to each molecule's highest, both other than H, and is averaged over the cell's molecules. The change of work function is that of the vacuum level over the face, against that under the slab.", "layers": [{"molecules_per_nm²": 4.36, "area_per_molecule_Å²": 22.9, "molecules_in_the_cell": 1, "k_points": "9×9", "energy_of_the_equation_per_molecule_eV": {"rev-vdW-DF2": -3.9, "r²SCAN+rVV10": -4.05, "optB88-vdW": -4.48, "BEEF-vdW": -3.19}, "energy_per_area_in_rev-vdW-DF2_eV_per_nm²": -17.0, "change_of_work_function_eV": {"rev-vdW-DF2": -1.13, "r²SCAN+rVV10": -1.05, "optB88-vdW": -1.1, "BEEF-vdW": -0.96}, "work_function_of_the_clean_slab_eV": {"rev-vdW-DF2": 5.1, "r²SCAN+rVV10": 4.83, "optB88-vdW": 5.04, "BEEF-vdW": 4.96}, "tilt_of_each_tail_degrees": [41], "thickness_Å": 19.2, "gauche_bonds_within_the_cell's_tails": 0, "each_molecule's_bonds_to_the_face_Å": ["S–Ru 2.34, S–Ru 2.34"], "packings_relaxed_with_the_potential": 64, "DFT's_other_packings_above_it_eV_per_molecule": [0.21, 0.25]}, {"molecules_per_nm²": 3.49, "area_per_molecule_Å²": 28.7, "molecules_in_the_cell": 2, "k_points": "5×7", "energy_of_the_equation_per_molecule_eV": {"rev-vdW-DF2": -3.81, "r²SCAN+rVV10": -3.97, "BEEF-vdW": -3.1}, "energy_per_area_in_rev-vdW-DF2_eV_per_nm²": -13.3, "change_of_work_function_eV": {"rev-vdW-DF2": -1.45, "r²SCAN+rVV10": -1.41, "BEEF-vdW": -1.3}, "work_function_of_the_clean_slab_eV": {"rev-vdW-DF2": 5.04, "r²SCAN+rVV10": 4.83, "BEEF-vdW": 4.95}, "tilt_of_each_tail_degrees": [54, 49], "thickness_Å": 16.0, "gauche_bonds_within_the_cell's_tails": 0, "each_molecule's_bonds_to_the_face_Å": ["S–Ru 2.36, S–Ru 2.37", "S–Ru 2.30, S–Ru 2.31, S–Ru 2.33"], "packings_relaxed_with_the_potential": 80, "DFT's_other_packings_above_it_eV_per_molecule": [0.01, 0.17], "notes_on_the_results": {"doubts": ["optB88-vdW gave no energy, since one of its runs didn't converge or stopped."]}}], "between_the_densities": {"molecules_per_nm²_with_the_lowest_energy_per_molecule": {"rev-vdW-DF2": 4.36, "r²SCAN+rVV10": 4.36, "BEEF-vdW": 4.36}, "one_density_is_within_0.05_eV_of_the_lowest_in_every_method": true, "energy_of_each_added_molecule_eV": {"from 3.49 to 4.36 per nm²": {"rev-vdW-DF2": -4.3, "r²SCAN+rVV10": -4.4, "BEEF-vdW": -3.6}}, "note": "An added molecule's energy is a small difference between two layers, which magnifies their errors several times."}, "structure_of_one_layer": {"molecules_per_nm²": 4.36, "cell_Å": [[-2.697, 4.252, 0.0], [-2.697, -4.252, 0.0], [0.0, 0.0, 54.0]], "atoms_Å": ["Ru -2.70 -3.19 1.00 held", "Ru -1.35 -1.06 1.78 held", "Ru -4.05 1.06 3.34 held", "Ru -2.70 3.19 4.11 held", "Ru -2.70 1.06 5.73", "Ru -4.04 -1.06 6.44", "Ru -1.35 1.11 8.03", "Ru -2.66 -1.06 8.77", "Ru -2.70 1.06 1.00 held", "Ru -4.05 -1.06 1.78 held", "Ru -1.35 1.06 3.34 held", "Ru -2.70 -1.06 4.11 held", "Ru -2.70 -3.19 5.73", "Ru -1.35 -1.06 6.50", "Ru -4.05 1.02 8.03", "Ru -2.73 3.18 8.77", "S -4.04 3.07 10.70", "C -3.97 4.60 11.73", "C -2.67 4.64 12.52", "C -2.72 5.67 13.65", "C -1.39 5.81 14.38", "C -1.46 6.72 15.60", "C -0.10 6.94 16.27", "C -0.17 7.77 17.55", "C 1.19 8.03 18.18", "C 1.12 8.82 19.49", "C 2.49 9.09 20.10", "C 2.43 9.85 21.42", "C 3.80 10.13 22.04", "C 3.73 10.88 23.37", "C 5.10 11.15 23.99", "C 5.01 11.88 25.33", "C 6.38 12.15 25.97", "C 6.29 12.84 27.33", "C 7.65 13.09 27.96", "H -4.10 5.48 11.09", "H -4.85 4.53 12.40", "H -1.84 4.86 11.83", "H -2.46 3.64 12.95", "H -3.51 5.38 14.38", "H -3.03 6.65 13.24", "H -0.63 6.20 13.67", "H -1.02 4.81 14.69", "H -1.88 7.70 15.31", "H -2.16 6.29 16.34", "H 0.36 5.96 16.50", "H 0.59 7.43 15.55", "H -0.83 7.26 18.28", "H -0.67 8.74 17.34", "H 1.70 7.07 18.36", "H 1.83 8.58 17.46", "H 0.50 8.27 20.21", "H 0.60 9.78 19.31", "H 3.02 8.13 20.27", "H 3.12 9.65 19.38", "H 1.89 10.81 21.27", "H 1.81 9.29 22.15", "H 4.33 9.17 22.19", "H 4.41 10.71 21.32", "H 3.11 10.30 24.08", "H 3.19 11.84 23.22", "H 5.71 11.75 23.28", "H 5.64 10.20 24.12", "H 4.48 12.84 25.20", "H 4.39 11.29 26.03", "H 6.92 11.19 26.09", "H 7.00 12.76 25.28", "H 5.67 12.23 28.01", "H 5.74 13.80 27.21", "H 7.56 13.60 28.94", "H 8.28 13.72 27.31", "H 8.19 12.15 28.13"]}, "run_times": ["rev-vdW-DF2 relaxation of a molecule in VASP, with the learned potential PET-MAD-S choosing the steps, 2 runs (57 atoms): 484 to 577 s each on 32 vCPUs (AMD EPYC).", "single points of a molecule in VASP, in rev-vdW-DF2, optB88-vdW, BEEF-vdW (57 atoms): 556 s on 32 vCPUs (AMD EPYC).", "single points of a molecule in VASP, in r²SCAN+rVV10 (57 atoms): 564 s on 32 vCPUs (AMD EPYC).", "rev-vdW-DF2 relaxation of a molecule in VASP, with the learned potential PET-MAD-S choosing the steps (2 atoms): 160 s on 8 vCPUs (AMD EPYC).", "single points of a molecule in VASP, in rev-vdW-DF2, optB88-vdW, BEEF-vdW (2 atoms): 206 s on 8 vCPUs (AMD EPYC).", "single points of a molecule in VASP, in r²SCAN+rVV10 (2 atoms): 183 s on 8 vCPUs (AMD EPYC).", "search over packings with the learned potential PET-MAD-S and D3 (72 atoms): 311 s on 16 vCPUs (AMD EPYC).", "rev-vdW-DF2 relaxation in VASP, with the learned potential PET-MAD-S choosing the steps, 6 runs (72 to 152 atoms): 2,082 to 13,178 s each on 32 vCPUs (AMD EPYC, Intel Xeon).", "rev-vdW-DF2 relaxation in VASP, with the learned potential PET-MAD-S choosing the steps, 5 runs (16 to 40 atoms): 1,336 to 6,596 s each on 16 vCPUs (AMD EPYC, Intel Xeon).", "single points in VASP, in rev-vdW-DF2, optB88-vdW, BEEF-vdW, 4 runs (40 to 152 atoms): 3,150 to 13,501 s each on 32 vCPUs (AMD EPYC).", "single points in VASP, in r²SCAN+rVV10, 3 runs (16 to 72 atoms): 7,055 to 12,990 s each on 32 vCPUs (AMD EPYC, Intel Xeon).", "single points in VASP, in rev-vdW-DF2, with spin, 2 runs (72 to 152 atoms): 1,662 to 6,629 s each on 32 vCPUs (AMD EPYC, Intel Xeon).", "single points in VASP, in rev-vdW-DF2, optB88-vdW, BEEF-vdW, 2 runs (16 to 40 atoms): 4,962 to 21,509 s each on 16 vCPUs (AMD EPYC, Intel Xeon).", "search over packings with the learned potential PET-MAD-S and D3 (152 atoms): 768 s on 32 vCPUs (AMD EPYC).", "single points in VASP, with no result as it ran out of memory: 2,502 s on 16 vCPUs (Intel Xeon).", "single points in VASP, with no result as it stopped with an error: 37,035 s on 32 vCPUs (AMD EPYC).", "single points in VASP, with no result as it passed its time limit: 39,604 s on 32 vCPUs (AMD EPYC).", "single points in VASP, in r²SCAN+rVV10 (152 atoms): 15,292 s on 60 vCPUs (Intel Xeon)."]}